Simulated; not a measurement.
{"title": "Diffusion of Zn through IrO₂, as an interstitial", "series": ["Guests in IrO₂, between the sites", "Zn in conducting borides, oxides and phosphides, between the sites"], "method": "Plane-wave PAW DFT in our DFT code, in a neutral periodic cell of the ideal crystal, of fixed size, at 0 K, with no zero-point energy or spin–orbit coupling. The learned potential PET-MAD-S 1.6 proposed starting structures, and gives none of the values. r²SCAN relaxed them with quicker settings: a 2×2×2 k-mesh, a smearing of 0.2 eV, coarser grids, larger cores for a host's late metals, and plane waves that fade out around 390 eV. r²SCAN's energies are single points at those structures, on a 5×5×5 mesh (interpolated from a coarser one) with that cutoff at 570 eV and a search for lower electronic and magnetic states, and are extrapolated from a smearing of 0.1 eV to none. PBEsol, RPBE and optB86b-vdW gave single points on the coarse mesh, with spin only where r²SCAN has moments and with those structures stretched to each one's own lattice, and take r²SCAN's correction for the mesh.", "search": "The potential found 7 forms and tried 20 paths between them. r²SCAN then made 8 relaxations, screened the saddles that could matter by single points, and made 2 climbing-image elastic bands, from bent starts. No saddle's vibrations were calculated. The search lets the guest push out a host atom that stays near, but adds no other defect to the ideal crystal. This is diffusion through the perfect lattice, while in a real film grain boundaries are often much faster.", "definitions": "The migration barrier is the highest saddle of the lowest path found on which the guest can travel without end, over the defect's lowest form. The highest saddle over the guest's own element is the solution energy plus the barrier. The guest comes from hexagonal close-packed Zn. A relaxation volume is by how much the defect would swell the crystal at a fixed shape (which the bulk modulus also assumes), and directions are on the conventional cell's three axes.", "known_errors": "Interstitials' barriers in compounds haven't been checked against measurements. In tests, a final mesh 1.6 times as dense moved 9 barriers by 0.01 eV on average (0.4% of their size, and 0.03 eV at most), and 21 vacancies' formation energies by 0.03 eV on average (1.4% of their size, and 0.13 eV at most). Cells of twice the size moved 14 barriers by 0.09 eV on average (3.0% of their size, and 0.39 eV at most), and 12 vacancies' formation energies by 0.07 eV on average (2.3% of their size, and 0.29 eV at most). VASP in our DFT code's place moved 7 barriers by 0.01 eV on average (0.3% of their size, and 0.02 eV at most), and 4 vacancies' formation energies by 0.01 eV on average (0.3% of their size, and 0.02 eV at most). The search can miss a lower path or form. Of 53 routes that a test searched again, twice as hard and with other potentials, 4 ended with a saddle or a resting form over 0.1 eV lower, and 2 with one that much higher, by up to 23% of the barrier. ", "doubts": ["Some of these results are doubtful; see the notes after them."], "host": {"name": "IrO₂", "structure": "rutile", "space_group": "P4_2/mnm (136)", "r²SCAN lattice constants, Å": [4.488, 4.488, 3.161], "r²SCAN bulk modulus, GPa": 305, "supercell": "144 sites, at least 12.69 Å from their images", "formation energy, eV per atom": {"r²SCAN": -0.95, "PBEsol": -0.88, "RPBE": -0.61, "optB86b-vdW": -0.95}, "r²SCAN mean Bader charges, e": {"Ir": 1.86, "O": -0.93}, "r²SCAN chemical potentials, in eV from the pure elements'": {"Ir-rich": {"Ir": 0.0, "O": -1.43}, "O-rich": {"Ir": -2.86, "O": 0.0}}}, "values": {"migration barrier, eV": {"r²SCAN": 0.16, "PBEsol": 0.16, "RPBE": 0.15, "optB86b-vdW": 0.15}, "solution energy, eV": {"r²SCAN": 1.81, "PBEsol": 2.32, "RPBE": 2.23, "optB86b-vdW": 2.16}, "highest saddle over the guest's own element, eV": {"r²SCAN": 1.97, "PBEsol": 2.48, "RPBE": 2.38, "optB86b-vdW": 2.31}, "directions": "That barrier is for travel along [0 0 1] or any equivalent.", "migration barrier in all three dimensions, eV": {"r²SCAN": 2.36, "PBEsol": 2.25, "RPBE": 2.04, "optB86b-vdW": 2.18}, "agreement": "r²SCAN, PBEsol, RPBE and optB86b-vdW put the migration barrier from 0.15 to 0.16 eV, a spread of 6% of r²SCAN's value."}, "rates": {"about": "Each is log₁₀ of a rate in s⁻¹, as ν exp(−E/kT) with that functional's energy. ν is 2.2 THz, the frequency in a sine-shaped well of the limiting hop's r²SCAN height, length and mass. That leaves out the entropy and the number of equivalent hops, which can add two or more decades, and an error of 0.1 eV is 0.75 decades at 400 °C. Where the barrier is under a few kT, this law doesn't hold.", "one interstitial's passages over the highest saddle": {"100 °C": {"r²SCAN": 10.2, "PBEsol": 10.2, "RPBE": 10.2, "optB86b-vdW": 10.3}, "400 °C": {"r²SCAN": 11.1, "PBEsol": 11.1, "RPBE": 11.2, "optB86b-vdW": 11.2}, "800 °C": {"r²SCAN": 11.6, "PBEsol": 11.6, "RPBE": 11.6, "optB86b-vdW": 11.6}}}, "the lowest form, in r²SCAN": {"form": "The guest lies off the sites, 1.81 Å from the nearest.", "guest's nearest atoms' distances, Å": {"O": [1.95, 1.95, 1.95, 1.95], "Ir": [2.51, 2.51, 2.52, 2.52]}, "guest's Bader charge, e": 1.27, "guest's Bader volume, Å³": 7.9, "guest's moment, μB": 0.0, "relaxation volume, Å³": 11.5, "atoms around the guest (x y z from it, Å)": "O 1.49 -0.97 0.80; O -1.49 0.97 0.80; O 0.96 1.49 -0.82; O -0.96 -1.49 -0.82; Ir -0.02 -2.38 0.81; Ir 0.02 2.38 0.81; Ir -2.37 0.02 -0.83; Ir 2.37 -0.02 -0.83; O -0.87 -1.41 2.36; O 0.87 1.41 2.36; O 1.41 -0.87 -2.38; O -1.41 0.87 -2.38; Ir -2.28 -0.01 2.38; Ir 2.28 0.01 2.38; Ir 0.01 -2.28 -2.40; Ir -0.01 2.28 -2.40; O -3.16 -0.84 0.78; O 3.16 0.84 0.78; O 0.84 -3.16 -0.80; O -0.84 3.16 -0.80"}, "the highest saddle, in r²SCAN": {"on a hop in which": "the guest moves 1.56 Å", "guest's nearest atoms' distances, Å": {"O": [1.88, 1.88, 2.27, 2.27, 2.27, 2.27], "Ir": [2.41, 2.41]}, "guest's Bader charge, e": 1.29, "guest's Bader volume, Å³": 7.7, "guest's moment, μB": 0.0, "relaxation volume, Å³": 11.0, "atoms around the guest (x y z from it, Å)": "O -1.56 -1.05 0.00; O 1.56 1.05 0.00; O 0.86 -1.40 1.57; O 0.86 -1.40 -1.57; O -0.86 1.40 1.57; O -0.86 1.40 -1.57; Ir 0.01 -2.41 0.00; Ir -0.01 2.41 0.00; Ir 2.31 0.02 1.61; Ir 2.31 0.02 -1.61; Ir -2.31 -0.02 -1.61; Ir -2.31 -0.02 1.61; O 3.14 -0.84 0.00; O -3.14 0.84 0.00"}, "path": {"about": "Energies here are r²SCAN's with the quicker settings, over form A, which is the lowest with the final ones. These hops can be repeated without end, and each round advances the guest by 1.58 Å along [0 0 1] on average.", "forms": {"A": {"energy, eV": 0.0, "form": "The guest lies off the sites, 1.81 Å from the nearest."}}, "hops": [{"from": "A", "to": "A", "in which": "the guest moves 1.56 Å", "top, eV": 0.16}]}, "notes_on_the_results": {"doubts": ["The final run for another saddle fell 0.22 eV into another electronic or magnetic state, and the atoms weren't relaxed again."]}, "run_times": ["r²SCAN relaxation of the perfect supercell, in our DFT code (144 atoms): 59 s on 16 vCPUs (AMD EPYC).", "r²SCAN single points at the full cutoff, on the fine mesh with a search for lower electronic states, and on the coarse mesh, in our DFT code (144 atoms): 539 s on 32 vCPUs (AMD EPYC).", "single points in PBEsol, RPBE, optB86b-vdW, in our DFT code (144 atoms): 159 s on 8 vCPUs (AMD EPYC).", "relaxations of a reference crystal or molecule in each functional, in our DFT code, 8 runs (1 to 6 atoms): 8 to 46 s each on 8 vCPUs (AMD EPYC, Intel Xeon).", "a search for forms and paths with the learned potential PET-MAD-S 1.6, which only proposes structures (145 atoms): 1,162 s on 8 vCPUs (Intel Xeon).", "a stretch of the search for the lowest path, which is many r²SCAN relaxations and elastic bands, in our DFT code (145 atoms): 76 s on one H100.", "r²SCAN single points at the full cutoff, on the fine mesh with a search for lower electronic states, and on the coarse mesh, in our DFT code, 3 runs (145 atoms): 51 to 88 s each on one H100.", "single points in PBEsol, RPBE, optB86b-vdW, in our DFT code (145 atoms): 57 s on one H100."]}